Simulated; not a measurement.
{"series": "Adsorption of the dimethylaminosilanes on aminated monoclinic HfO₂(001), with 3.8 bridging NH₂ and 3.8 bridging OH per nm²", "what_changes": "the number of amino groups", "about": "These values are gathered from the members' own records, and the series may have further members that aren't given here. A pair of members is compared in the methods that have both. The methods disagree on it if two put it in opposite orders, each by more than any stated margin, and it's otherwise too close to tell if one is within that margin. Signs are counted likewise. A percentage is null where the mean size is within the margin. Agreement between methods doesn't show that they're right.", "quantities": [{"quantity": "adsorption energy, in eV", "methods_and_checks": ["Plane-wave PAW DFT, with one adsorbate in a periodic slab's cell. A learned potential proposed the poses, r²SCAN+rVV10 relaxed the best, and the other functionals took its lowest structure, which they relaxed again on metals and left as it was elsewhere, so another form may be lower in them. Each value is for the lowest structure found in which the adsorbate stays whole, counted from the clean slab and the free adsorbate, and is negative for binding. A member that reacted in every start, or in effect in its lowest structure, is missing. Reactions weren't searched for and no barrier was calculated, so a member with no remark on a lower product may be only metastable too. Members can also differ in their cell, as each one's coverage shows, and unlike surfaces in their slab's thickness and in how fully they're ended."], "members": [{"member": "SiH4", "note": "0.9 per nm²; H partly bonded to the surface's Hf at 2.64 Å; counted from a metastable form of the clean slab; its class is unchecked against measurements", "r²SCAN+rVV10": -0.34, "rev-vdW-DF2": -0.28, "RPBE-D3": -0.33, "HSE06-D3": -0.42, "ωB97M-V": -0.38}, {"member": "SiH3(NMe2)", "note": "0.9 per nm²; H bonded to the surface's Hf at 2.27 Å; counted from a metastable form of the clean slab; its class is unchecked against measurements", "r²SCAN+rVV10": -0.59, "rev-vdW-DF2": -0.48, "RPBE-D3": -0.54, "HSE06-D3": -0.7, "ωB97M-V": -0.63}, {"member": "SiH(NMe2)3", "note": "0.9 per nm²; H partly bonded to the surface's Hf at 2.45 Å; counted from a metastable form of the clean slab; its class is unchecked against measurements", "r²SCAN+rVV10": -0.9, "rev-vdW-DF2": -0.7, "RPBE-D3": -0.88, "HSE06-D3": -1.05, "ωB97M-V": -1.0}], "agreement": {"margin": 0.05, "all methods": {"on_each_member's_sign": {"agree": 3, "disagree": 0}, "on_each_pair's_order": {"agree": 3, "disagree": 0}}, "rev-vdW-DF2 against r²SCAN+rVV10": {"on_each_member's_sign": {"agree": 3, "disagree": 0}, "on_each_pair's_order": {"agree": 3, "disagree": 0}, "mean_difference": 0.123, "mean_absolute_difference_as_percent_of_the_mean_size": 20.2, "mean_absolute_difference_in_changes_between_members_as_percent_of_their_mean_size": 25.0}, "RPBE-D3 against r²SCAN+rVV10": {"on_each_member's_sign": {"agree": 3, "disagree": 0}, "on_each_pair's_order": {"agree": 3, "disagree": 0}, "mean_difference": 0.0267, "mean_absolute_difference_as_percent_of_the_mean_size": 4.4, "mean_absolute_difference_in_changes_between_members_as_percent_of_their_mean_size": 7.1}, "HSE06-D3 against r²SCAN+rVV10": {"on_each_member's_sign": {"agree": 3, "disagree": 0}, "on_each_pair's_order": {"agree": 3, "disagree": 0}, "mean_difference": -0.113, "mean_absolute_difference_as_percent_of_the_mean_size": 18.6, "mean_absolute_difference_in_changes_between_members_as_percent_of_their_mean_size": 12.5}, "ωB97M-V against r²SCAN+rVV10": {"on_each_member's_sign": {"agree": 3, "disagree": 0}, "on_each_pair's_order": {"agree": 3, "disagree": 0}, "mean_difference": -0.06, "mean_absolute_difference_as_percent_of_the_mean_size": 9.8, "mean_absolute_difference_in_changes_between_members_as_percent_of_their_mean_size": 10.7}}}]}